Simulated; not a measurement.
{"material": "P-3m1 HfTe₂(0001) on Pnma SnSe(100)", "family": "metals on semiconductors and insulators", "design": {"substrate": "SnSe", "film": "HfTe2", "fit": 1}, "method": "One abrupt interface between two stoichiometric slabs in vacuum, at 0 K, with the film strained to the substrate. Indices are on the axes of each space group's standard setting. Each crystal was relaxed beforehand in r²SCAN+rVV10 in VASP. The learned potential PET-MAD ranked its faces and endings, and with D3 chose the arrangement, and but for magnetic metals and some other magnets set the film's thinning and inner displacements and each slab's far face, which DFT holds as they are. r²SCAN+rVV10 in our DFT code (PAW, 480 eV, dipole correction) relaxed up to 6 Å on each side of the interface, and the same atoms of each slab alone, for up to three pairs of endings. The values are those of the pair with the highest work of separation less the cost of its two cuts, which is the potential's less what the bare slabs gain in DFT. Band edges are those of the unstrained bulk crystals in HSE06, plus any spin–orbit shift from r²SCAN in VASP, lined up by the atoms' potentials in each slab's middle, and followed to the interface along any field there.", "check_against_measurements": {"summary": "The barriers were compared with published measurements on 249 pairs, whatever face was measured and with a pair's two barriers related by its measured gap, and were 0.45 eV off for electrons and 0.53 for holes (root mean square), with the largest misses on wide gaps. Their differences between two substrates under one metal beat predicting none, though for electrons only narrowly without the gaps of over 5 eV, but those between two metals on one substrate didn't: they were 0.44 eV off against 0.38, though 70% of those measured at 0.2 eV or more had the right sign. The works were compared with those of 62 pairs, mostly from liquid drops on ceramics or glass and then raised by 28% (the median by which the solid metals' calculated surface energies exceed their liquids' measured surface tensions), and were 0.76 J/m² too high on average, most of all on nitrides, SiC and diamond, and their differences were worse than predicting none (1.04 against 0.54 J/m²). The dipole is unchecked. Where two metals' barriers were calculated to differ by 0.65 eV or more, the measured difference was typically a third of that, so a ranking of metals is the calculation's, and may not hold in real contacts. The 25 electron barriers that were calculated at 0.6 eV or less, with 1.5 eV or more for holes, were 0.5 eV too low on average. About a fifth of the library was added after this comparison: most of its magnets, ordered alloys and semimetals, every crystal of over 24 atoms, and those with Pr, Nd or a noble gas. Eleven electron barriers with those metals, seven of them Cr's, were then 0.77 eV off, or 0.43 without Cr on BN, which was 2.2 eV too low. Three more were stopped unfinished.", "properties": {"electron barrier": {"bar": "missed, with an error in a change of substrate of 0.63 eV, against a bar of 0.40 and 1.31 for predicting no change", "least_change_taken_as_resolved": "0.65 eV"}, "hole barrier": {"bar": "missed, with an error in a change of substrate of 0.80 eV, against a bar of 0.40 and 1.71 for predicting no change", "least_change_taken_as_resolved": "0.8 eV"}}, "failed": {"a barrier's change between two metals on one substrate": "an error of 0.44 eV, against a bar of 0.40 and 0.38 for predicting no change", "work of separation": "an error in a change of 1.04 J/m², against a bar of 0.45 and 0.54 for predicting no change"}}, "known_limit": "Against measurements of liquid metals on crystals with a gap, this method's works of separation did worse than predicting no change. They are those of ideal, clean faces, and can be many times the measured ones, above all on diamond, SiC and nitrides.", "warnings": ["Nothing tests how far the two crystals would react in time, or whether this interface could be grown. Other faces, endings or oxygen contents can give very different values."], "caution": "Some of these results are doubtful; see the notes after them.", "substrate": {"formula": "SnSe", "space_group": "Pnma", "lattice_lengths_A": [11.486, 4.112, 4.608], "face": "(100)", "cells_in_the_ending": 1, "outer_planes_before_relaxing": "Sn, Se at 0.3 Å, Se at 2.7 Å", "on_the_relaxed_bare_face": "each element's outermost atom lies at a depth of 0.0 Å for Sn and 0.3 Å for Se", "hse06_gap_eV": 0.98, "r2scan_rvv10_gap_without_spin_orbit_coupling_eV": 0.84, "spin_orbit_coupling_included": true, "bare_ionisation_energy_eV": 4.73, "bare_electron_affinity_eV": 3.74}, "film": {"formula": "HfTe2", "space_group": "P-3m1", "lattice_lengths_A": [3.964, 3.964, 6.768], "face": "(0001)", "cells_in_the_ending": 1, "outer_planes_before_relaxing": "Te, Hf at 1.7 Å", "on_the_relaxed_bare_face": "each element's outermost atom lies at a depth of 0.0 Å for Te and 1.7 Å for Hf", "note": "The lattice lengths are the unstrained crystal's, and the bare levels the strained film's.", "bare_work_function_eV": 4.93}, "fit": "4 cells of HfTe₂(0001) on 3 of SnSe(100), with [11-20] along [010], in 56.8 Å² and 72 atoms; the film is strained by +3.7% and +0.7% in the plane and −1.8% along its normal", "values": {"electron_barrier_eV": 0.9, "hole_barrier_eV": 0.08, "work_of_separation_J_per_m2": 0.32, "shortest_distance_across_A": 3.48, "interface_dipole_eV": 0.29}, "standard_errors": {"electron_barrier_eV": 0.2, "hole_barrier_eV": 0.2, "interface_dipole_eV": 0.2}, "definitions": {"electron_barrier_eV": "The substrate's conduction edge less the Fermi level.", "hole_barrier_eV": "The Fermi level less the substrate's valence edge.", "work_of_separation_J_per_m2": "The energy to part the interface into two relaxed slabs, with the film still strained.", "shortest_distance_across_A": "The shortest distance between an atom of the substrate and one of the film.", "interface_dipole_eV": "How far joining raises the film's levels against the substrate's, from where a common vacuum level puts them.", "standard_errors": "Rough allowances for tied endings, a field in a slab, charge in r²SCAN's bands or a semimetal's gap on the k-mesh. They aren't statistical, and leave out the method's own error."}, "search": ["the learned potential PET-MAD, with D3's dispersion, relaxed 32 placings, and has a work of separation of 0.35 J/m² for this one", "SnSe ends, before relaxing and in one cell of its face, in Sn, Se at 0.3 Å, Se at 2.7 Å", "HfTe₂ ends, before relaxing and in one cell of its face, in Te, Hf at 1.7 Å"], "other_endings": [], "bonding": "shortest distance across 3.48 Å (Te–Sn, the film's atom first); contacts within 1.17 times their covalent radii and 0.7 Å of both atoms' shortest: none", "structure": {"cell_A": [[4.112, 0.0, 0.0], [0.0, 13.824, 0.0], [0.0, 0.0, 48.0]], "symbols": "Sn Se Se Sn Sn Se Se Sn Sn Se Se Sn Sn Se Se Sn Sn Se Se Sn Sn Se Se Sn Sn Se Se Sn Sn Se Se Sn Sn Se Se Sn Sn Se Se Sn Sn Se Se Sn Sn Se Se Sn Te Hf Te Te Hf Te Te Hf Te Te Hf Te Te Hf Te Te Hf Te Te Hf Te Te Hf Te", "substrate_atoms": 48, "positions_from_the_learned_potential_A": [[3.07, 4.13, 7.12], [1.01, 2.27, 7.43], [3.07, 4.58, 9.83], [1.01, 1.81, 10.13], [3.08, 2.87, 12.89], [1.03, 0.09, 13.22], [3.08, 2.39, 15.61], [1.03, 0.56, 15.95], [3.08, 4.04, 18.63], [1.03, 2.22, 18.97], [3.08, 4.52, 21.36], [1.03, 1.74, 21.69], [3.1, 2.82, 24.51], [1.04, 0.06, 24.8], [3.1, 2.39, 27.22], [1.04, 0.54, 27.53], [3.07, 8.73, 7.12], [1.01, 6.88, 7.43], [3.07, 9.18, 9.83], [1.01, 6.42, 10.13], [3.08, 7.48, 12.89], [1.03, 4.7, 13.22], [3.08, 7.0, 15.61], [1.03, 5.17, 15.95], [3.08, 8.65, 18.63], [1.03, 6.82, 18.97], [3.08, 9.13, 21.36], [1.03, 6.35, 21.69], [3.1, 7.45, 24.37], [1.04, 4.66, 24.77], [3.1, 7.07, 27.09], [1.04, 5.21, 27.47], [3.07, 13.34, 7.12], [1.01, 11.49, 7.43], [3.07, 13.79, 9.83], [1.01, 11.03, 10.13], [3.08, 12.08, 12.89], [1.03, 9.3, 13.22], [3.08, 11.61, 15.61], [1.03, 9.78, 15.95], [3.08, 13.26, 18.63], [1.03, 11.43, 18.97], [3.08, 13.74, 21.36], [1.03, 10.96, 21.69], [3.1, 12.05, 24.5], [1.04, 9.28, 24.61], [3.1, 11.53, 27.18], [1.04, 9.66, 27.36], [3.12, 8.42, 40.88], [1.06, 7.29, 39.16], [1.06, 9.61, 37.46], [3.11, 8.5, 34.15], [1.05, 7.34, 32.46], [1.05, 9.69, 30.77], [1.06, 11.88, 40.88], [3.12, 10.75, 39.16], [3.12, 13.07, 37.46], [1.05, 11.96, 34.17], [3.11, 10.85, 32.46], [3.11, 13.16, 30.75], [3.12, 1.51, 40.88], [1.06, 0.38, 39.16], [1.06, 2.7, 37.46], [3.11, 1.58, 34.19], [1.05, 0.46, 32.47], [1.05, 2.77, 30.74], [1.06, 4.97, 40.88], [3.12, 3.84, 39.16], [3.12, 6.16, 37.46], [1.05, 5.03, 34.16], [3.11, 3.88, 32.47], [3.11, 6.21, 30.75]], "relaxed_positions_A": [[3.07, 4.13, 7.12], [1.01, 2.27, 7.43], [3.07, 4.58, 9.83], [1.01, 1.81, 10.13], [3.08, 2.87, 12.89], [1.03, 0.09, 13.22], [3.08, 2.39, 15.61], [1.03, 0.56, 15.95], [3.08, 4.04, 18.63], [1.03, 2.22, 18.97], [3.08, 4.52, 21.36], [1.03, 1.74, 21.69], [3.09, 2.8, 24.49], [1.04, 0.07, 24.79], [3.1, 2.38, 27.21], [1.04, 0.52, 27.49], [3.07, 8.73, 7.12], [1.01, 6.88, 7.43], [3.07, 9.18, 9.83], [1.01, 6.42, 10.13], [3.08, 7.48, 12.89], [1.03, 4.7, 13.22], [3.08, 7.0, 15.61], [1.03, 5.17, 15.95], [3.08, 8.65, 18.63], [1.03, 6.82, 18.97], [3.08, 9.13, 21.36], [1.03, 6.35, 21.69], [3.09, 7.42, 24.35], [1.04, 4.65, 24.78], [3.1, 7.03, 27.07], [1.04, 5.18, 27.45], [3.07, 13.34, 7.12], [1.01, 11.49, 7.43], [3.07, 13.79, 9.83], [1.01, 11.03, 10.13], [3.08, 12.08, 12.89], [1.03, 9.3, 13.22], [3.08, 11.61, 15.61], [1.03, 9.78, 15.95], [3.08, 13.26, 18.63], [1.03, 11.43, 18.97], [3.08, 13.74, 21.36], [1.03, 10.96, 21.69], [3.09, 12.04, 24.47], [1.04, 9.28, 24.6], [3.1, 11.54, 27.17], [1.04, 9.66, 27.31], [3.11, 8.43, 40.88], [1.05, 7.3, 39.17], [1.05, 9.62, 37.46], [3.11, 8.49, 34.17], [1.05, 7.35, 32.48], [1.05, 9.69, 30.79], [1.05, 11.89, 40.88], [3.11, 10.76, 39.17], [3.11, 13.08, 37.46], [1.05, 11.96, 34.19], [3.11, 10.83, 32.48], [3.11, 13.15, 30.76], [3.11, 1.52, 40.88], [1.05, 0.39, 39.17], [1.05, 2.71, 37.46], [3.11, 1.59, 34.18], [1.05, 0.45, 32.48], [1.05, 2.77, 30.74], [1.05, 4.98, 40.88], [3.11, 3.85, 39.17], [3.11, 6.16, 37.46], [1.05, 5.03, 34.17], [3.11, 3.9, 32.46], [3.11, 6.22, 30.76]], "largest_force_eV_per_A": 0.03}, "notes_on_the_results": {"warnings": ["The Fermi level has reached r²SCAN's own valence band, whose carriers hold it back, so the barriers are less sure. The edges are read just behind the relaxed atoms.", "HfTe₂ has few states at its Fermi level, which its faces, strain or doping can therefore move, and it's calculated without spin–orbit coupling. On this k-mesh its slab shows a gap of 0.19 eV, within which that level is unsure, and the standard errors allow half of it."]}, "run_times": ["structure search with the learned potential PET-MAD and D3 (72 atoms): 140 s on 16 vCPUs (AMD EPYC).", "r²SCAN+rVV10 potentials and edges of a bulk crystal in our DFT code (8 atoms): 18 s on 16 vCPUs (AMD EPYC).", "HSE06 band edges of a bulk crystal in our DFT code (8 atoms): 15 s on 16 vCPUs (AMD EPYC).", "r²SCAN+rVV10 relaxation of a slab in our DFT code, 3 runs (24 to 72 atoms): 20 to 133 s each on 16 vCPUs (AMD EPYC).", "r²SCAN+rVV10 single point of a slab in our DFT code (72 atoms): 407 s on 60 vCPUs (Intel Xeon).", "r²SCAN+rVV10 single point of a slab in our DFT code, 2 runs (24 to 48 atoms): 65 to 124 s each on 16 vCPUs (AMD EPYC)."]}